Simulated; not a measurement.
{"property": "local vibrational modes of a defect", "host": "polar orthorhombic HfO₂", "formula": "HfO2", "defect": "an interstitial O", "symbol": "O_i", "charge": "0", "space_group_of_the_host": "Pca2_1", "series": ["Local modes of an interstitial atom in polar orthorhombic HfO₂", "Local modes of O_i in polar orthorhombic HfO₂, by charge", "Local modes of O_i(0) across hosts"], "method": "Every value is calculated by DFT, and not measured, in the plane-wave PAW program VASP 6.6.1, and is in the meta-GGA r²SCAN unless it's under another method's name. The cell has 96 sites, on the lattice of r²SCAN in our DFT code, with one mean-value k-point, a cutoff of 500 eV and the PAW files Hf_sv_GW and O_GW_new. Each run began with a rough one in PBEsol. The form and spin that it starts from were the lowest at this charge in HSE06, in a search of many sites, shapes and spins in our DFT code, on an earlier build, in which this charge is stable for some Fermi levels. That leaves out states whose carrier spreads into the host's bands. Such a search misses a lower form in about 4% of cases. r²SCAN relaxed that start, and moved the light atom (O#1) by ±0.02 Å along three axes. The other force constants began as the perfect supercell's in r²SCAN, with guessed springs for new bonds. Those that a local mode needs were then calculated, by further moves along it, until at least 95% of it lay along calculated moves. That analysis is by our own code. To compare methods, the screened hybrid HSE06 and the GGAs PBEsol and RPBE were each set to relax the defect in that cell, and to move it there along the highest of those modes, up to three (only the highest of a degenerate set), allowing for a small change in their shape. All keep that one lattice. Each method's own would change its values. There is no dispersion term, spin–orbit coupling, temperature or zero-point expansion of the lattice.", "lab_check": "For modes of heavier atoms, r²SCAN passed a check against 45 measured lines in semiconductors, with none in an oxide. It found no mode for one. Its harmonic values of the rest were 2.0% off on average and 9% at worst, and its changes between defects in one host were 8% off, with the right sign in 269 of the 270 that were over 3%. HSE06 was about 2% off, and PBEsol and RPBE 3 to 4% too low. Over both H and heavier atoms, 45 isotope shifts were 4.6% off. Most of the measured lines were read in abstracts, reviews and tables, and no mode in a gap of the host's bands was among them.", "known_error": "In 95 defects in oxides, nitrides and other crystals with wide gaps, a cell of about twice this size changed local modes by 0.5% on average and 2.6% at most, but for one that relaxed otherwise. A 2×2×2 k-mesh changed those of about 120 defects by 0.2% on average and 3% at most. Harder PAW files at 950 eV changed 115 defects' modes by 0.5% on average and 7% at most. Moving every atom changed three defects' by at most 0.2%. A mode near a band's edge can count as local in one cell and not in another, and one can be missed if it's weakly localised, above all in a gap, or if it lies mostly on a displaced neighbour. Under 1,000 cm⁻¹ HSE06's values, which come from its forces, are now and then rough. ", "definitions": "A local mode here lies outside the perfect crystal's phonon bands (over 1% above their top, or in a gap and 2.5% clear of them), and has at least 30% of its kinetic energy on the light atoms and their neighbours. The defect's other atoms may have modes of their own, which are given apart, and only where they were calculated and lie over 2% above the bands. The point group is that of the atoms within about 3 Å of the defect, to 0.05 Å. Modes that it makes degenerate are given as one, at their mean, since the cell's shape and its k-points can split them, and can lower the point group too. Wavenumbers are harmonic unless they're called anharmonic, and are for each element's commonest isotope. Whether a mode shows in infrared absorption or Raman scattering isn't calculated. A light atom's force constants and own wavenumbers are with every other atom held, along its three principal axes, and aren't lines of a spectrum. Its quartiles are those of the wavenumbers among which its kinetic energy along that axis is shared once all atoms move. Inside the host's bands these are rough, since they rest mostly on the perfect crystal's force constants, and are no sharp lines. A small v is a vacancy.", "structure_in_r²SCAN": {"shape": "One O lies 0.76 Å from a 3-fold site of O, with 1 O at 1.45 Å and 4 Hf at 2.09 to 2.84 Å. Of the host's other atoms, these have drawn together: Hf–O from 3.42 to 2.72 Å. Of the host's other atoms, these have drawn apart: Hf–O from 2.14 to 3.01 Å.", "point_group": "C1", "atoms_Å": {"O#1": "0.000 0.000 0.000", "O#2": "-0.135 -0.451 1.376", "Hf#3": "0.454 -1.487 -1.390", "Hf#4": "0.813 1.393 1.425", "Hf#5": "-2.135 1.242 -1.167", "Hf#6": "-1.986 -1.458 1.412"}, "largest_force_left_eV/Å": 0.007}, "electrons_in_r²SCAN": {"net_spin_μB": 0, "least_gap_within_one_spin_at_the_k_point_eV": 4.59, "energies_of_other_net_spins_above_it_unrelaxed_eV": {"2 μB": 3.93}}, "top_of_the_host's_phonon_bands_in_r²SCAN": "786 cm⁻¹, from the force constants of a perfect cell of 144 sites. Those lack the long-range field of the longest longitudinal optical waves, which may lie higher, or in a gap. Without that field a gap among the optical bands can also close, and a mode in it then isn't listed.", "local_modes": [{"r²SCAN_wavenumber_cm⁻¹": 946, "degeneracy": 1, "lies": "20% above the host's phonon bands", "motion": "It mainly stretches O#2–O#1.", "shares_of_its_kinetic_energy": {"O#1": 0.54, "O#2": 0.44}, "moves_for_a_longest_of_1": {"O#1": "0.06 0.05 -1.00", "O#2": "-0.18 -0.37 0.80"}, "changes_of_bonds_with_those_moves": {"O#1–O#2": 1.86, "O#1–Hf#3": -0.65, "O#1–Hf#4": 0.62, "O#1–Hf#5": -0.4, "O#1–Hf#6": 0.56}, "isotopes_in_r²SCAN": [{"change": "¹⁸O in place of ¹⁶O at O#1", "wavenumber_cm⁻¹": 918, "shift_cm⁻¹": -28.4}, {"change": "¹⁸O in place of ¹⁶O at O#2", "wavenumber_cm⁻¹": 923, "shift_cm⁻¹": -23.1}], "by_method_cm⁻¹": {"r²SCAN": 946, "HSE06": 1050, "PBEsol": 914, "RPBE": 904}, "methods'_range_as_%_of_their_mean": 15.4}], "light_atoms_in_r²SCAN": [{"atom": "O#1", "neighbours_Å": {"O#2": 1.454, "Hf#3": 2.086, "Hf#4": 2.152, "Hf#5": 2.732, "Hf#6": 2.84}, "principal_axes": [{"axis": "-0.06 0.19 0.98", "force_constant_eV/Å²": 34.2, "own_wavenumber_cm⁻¹": 763, "quartiles_cm⁻¹": [570, 950, 950]}, {"axis": "0.04 0.98 -0.19", "force_constant_eV/Å²": 15.2, "own_wavenumber_cm⁻¹": 509, "quartiles_cm⁻¹": [280, 490, 630]}, {"axis": "1.00 -0.03 0.07", "force_constant_eV/Å²": 5.5, "own_wavenumber_cm⁻¹": 306, "quartiles_cm⁻¹": [210, 310, 330]}]}], "bonds_by_method_Å": {"O#1–O#2": {"r²SCAN": 1.454, "HSE06": 1.421, "PBEsol": 1.452, "RPBE": 1.466}}, "host_crystal": {"primitive_cell_Å": ["0.0000 5.0301 0.0000", "0.0000 0.0000 5.0588", "5.2461 0.0000 0.0000"], "supercell_matrices": {"96 sites": [[0, 0, 2], [1, 2, 0], [-2, 0, 1]]}}, "run_times": ["r²SCAN relaxation, force constants and local modes, in VASP, in the small cell (97 atoms): 2,376 s on 16 vCPUs (Intel Xeon).", "HSE06 relaxation and displacements, in VASP, in the small cell (97 atoms): 5,894 s on 32 vCPUs (AMD EPYC).", "PBEsol relaxation and displacements, in VASP, in the small cell (97 atoms): 1,025 s on 16 vCPUs (AMD EPYC).", "RPBE relaxation and displacements, in VASP, in the small cell (97 atoms): 1,071 s on 16 vCPUs (AMD EPYC).", "r²SCAN single point at another spin, in VASP, in the small cell (97 atoms): 171 s on 32 vCPUs (AMD EPYC)."]}